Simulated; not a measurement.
{"series": "Adsorption of the dimethylaminosilanes on α-cristobalite SiO₂(101) with 2.4 OSiMe₃ and 2.4 OH per nm²", "what_changes": "the number of amino groups", "about": "These values are gathered from the members' own records, and the series may have further members that aren't given here. A pair of members is compared in the methods that have both. The methods disagree on it if two put it in opposite orders, each by more than any stated margin, and it's otherwise too close to tell if one is within that margin. Signs are counted likewise. A percentage is null where the mean size is within the margin. Agreement between methods doesn't show that they're right.", "quantities": [{"quantity": "adsorption energy, in eV", "methods_and_checks": ["Plane-wave PAW DFT, with one adsorbate in a periodic slab's cell. A learned potential proposed the poses, r²SCAN+rVV10 relaxed the best, and the other functionals took its lowest structure, which they relaxed again on metals and left as it was elsewhere, so another form may be lower in them. Each value is for the lowest structure found in which the adsorbate stays whole, counted from the clean slab and the free adsorbate, and is negative for binding. A member that reacted in every start, or in effect in its lowest structure, is missing. Reactions weren't searched for and no barrier was calculated, so a member with no remark on a lower product may be only metastable too. Members can also differ in their cell, as each one's coverage shows, and unlike surfaces in their slab's thickness and in how fully they're ended."], "members": [{"member": "SiH4", "note": "0.6 per nm²; no bond to the surface, reaching below the outermost atoms; its class is unchecked against measurements", "r²SCAN+rVV10": -0.28, "rev-vdW-DF2": -0.25, "RPBE-D3": -0.24, "HSE06-D3": -0.35, "ωB97M-V": -0.34}, {"member": "SiH2(NMe2)2", "note": "0.6 per nm²; hydrogen-bonded, reaching below the outermost atoms; its class is unchecked against measurements; its own record has a doubt", "r²SCAN+rVV10": -0.7, "rev-vdW-DF2": -0.59, "RPBE-D3": -0.59, "HSE06-D3": -0.68, "ωB97M-V": -0.81}, {"member": "SiH(NMe2)3", "note": "0.6 per nm²; hydrogen-bonded, reaching below the outermost atoms; its class is unchecked against measurements; its own record has a doubt", "r²SCAN+rVV10": -0.75, "rev-vdW-DF2": -0.61, "RPBE-D3": -0.62, "HSE06-D3": -0.73, "ωB97M-V": -0.86}], "agreement": {"margin": 0.05, "all methods": {"on_each_member's_sign": {"agree": 3, "disagree": 0}, "on_each_pair's_order": {"agree": 2, "disagree": 0, "too_close_to_tell": 1}}, "rev-vdW-DF2 against r²SCAN+rVV10": {"on_each_member's_sign": {"agree": 3, "disagree": 0}, "on_each_pair's_order": {"agree": 2, "disagree": 0, "too_close_to_tell": 1}, "mean_difference": 0.0933, "mean_absolute_difference_as_percent_of_the_mean_size": 16.2, "mean_absolute_difference_in_changes_between_members_as_percent_of_their_mean_size": 23.4}, "RPBE-D3 against r²SCAN+rVV10": {"on_each_member's_sign": {"agree": 3, "disagree": 0}, "on_each_pair's_order": {"agree": 2, "disagree": 0, "too_close_to_tell": 1}, "mean_difference": 0.0933, "mean_absolute_difference_as_percent_of_the_mean_size": 16.2, "mean_absolute_difference_in_changes_between_members_as_percent_of_their_mean_size": 19.1}, "HSE06-D3 against r²SCAN+rVV10": {"on_each_member's_sign": {"agree": 3, "disagree": 0}, "on_each_pair's_order": {"agree": 2, "disagree": 0, "too_close_to_tell": 1}, "mean_difference": -0.01, "mean_absolute_difference_as_percent_of_the_mean_size": 6.4, "mean_absolute_difference_in_changes_between_members_as_percent_of_their_mean_size": 19.1}, "ωB97M-V against r²SCAN+rVV10": {"on_each_member's_sign": {"agree": 3, "disagree": 0}, "on_each_pair's_order": {"agree": 2, "disagree": 0, "too_close_to_tell": 1}, "mean_difference": -0.0933, "mean_absolute_difference_as_percent_of_the_mean_size": 16.2, "mean_absolute_difference_in_changes_between_members_as_percent_of_their_mean_size": 10.6}}}]}